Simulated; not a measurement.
{"series": "Rh in place of Ta at the dislocations of Ta", "what_changes": "the dislocation", "about": "These values are gathered from the members' own records, and the series may have further members that aren't given here. A pair of members is compared in the methods that have both. The methods disagree on it if two put it in opposite orders, each by more than any stated margin, and it's otherwise too close to tell if one is within that margin. Signs are counted likewise. A percentage is null where the mean size is within the margin. Agreement between methods doesn't show that they're right.", "quantities": [{"quantity": "the binding energy at the best place found, in eV (positive for attraction)", "methods_and_checks": ["Plane-wave PAW DFT, on periodic arrays of dislocations 1 to 4 nm apart. PBEsol relaxed the structures, or RPBE those of Fe, Co and Ni, and the other methods are single points. This kind of calculation narrowly missed its check against measurements. r²SCAN gave 9 of 13 bindings within a factor of 1.5 (median error 18%), while H in Al, N in Fe, O in Ta and Ag in Al were 36 to 70% too weak. Differences between like cases had 13 of 16 signs right, but a median error of 53%, where 50% was allowed. That covers only the hosts Al, Fe, Ni, Cu, Ag, Ta and W."], "members": [{"member": "1/2⟨111⟩ 71° mixed dislocation", "PBEsol": 0.37, "r²SCAN": 0.43, "RPBE": 0.41}, {"member": "1/2⟨111⟩ edge dislocation", "PBEsol": 0.31, "r²SCAN": 0.34, "RPBE": 0.33}, {"member": "1/2⟨111⟩ screw dislocation", "note": "Its record lists doubts.", "PBEsol": -0.06, "r²SCAN": -0.05, "RPBE": -0.03}, {"member": "⟨100⟩ edge dislocation", "PBEsol": 0.83, "r²SCAN": 0.89, "RPBE": 0.84}], "agreement": {"margin": 0.03, "all methods": {"on_each_member's_sign": {"agree": 3, "disagree": 0, "too_close_to_tell": 1}, "on_each_pair's_order": {"agree": 6, "disagree": 0}}, "r²SCAN against PBEsol": {"on_each_member's_sign": {"agree": 4, "disagree": 0}, "on_each_pair's_order": {"agree": 6, "disagree": 0}, "mean_difference": 0.04, "mean_absolute_difference_as_percent_of_the_mean_size": 10.2, "mean_absolute_difference_in_changes_between_members_as_percent_of_their_mean_size": 6.6}, "RPBE against PBEsol": {"on_each_member's_sign": {"agree": 3, "disagree": 0, "too_close_to_tell": 1}, "on_each_pair's_order": {"agree": 6, "disagree": 0}, "mean_difference": 0.025, "mean_absolute_difference_as_percent_of_the_mean_size": 6.4, "mean_absolute_difference_in_changes_between_members_as_percent_of_their_mean_size": 3.7}}}]}